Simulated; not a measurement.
{"formula": "NaScSiO4", "space_group": "Pnma", "property": "effective masses", "method": {"name": "r²SCAN without spin–orbit coupling or phonons, as the bare bands' conductivity masses, averaged over each edge's carriers at 300 K", "program": "The DFT code and BoltzTraP2 26.3.1", "known_error": "We have no test on bands as narrow as its holes', whose masses depend strongly on the functional, and whose real carriers often hop as small polarons, while in our tests the electrons' masses of 12 semiconductors were 8% off HSE06's."}, "notes": ["A carrier's mass is the harmonic mean over directions.", "The distance to the next band is the least at one k-point, among the states within 0.1 eV of the edge.", "A density-of-states mass gives the effective density of states at 300 K, and can lie under the conductivity mass where a band isn't parabolic.", "Coordinates of k are in the reciprocal axes of the conventional cell.", "The remaining notes are on the crystal's structure and ground state.", "The gap in r²SCAN is typically 20 to 30% too narrow, by our tests."], "structure": {"cell": {"a": 10.638, "b": 6.127, "c": 5.011}, "sites": [["Na", "4a", 0, 0, 0], ["Sc", "4c", 0.2221, 0.25, 0.4946], ["Si", "4c", 0.3969, 0.25, 0.052], ["O", "4c", 0.0422, 0.25, 0.3479], ["O", "4c", 0.3826, 0.25, 0.733], ["O", "8d", 0.1773, 0.5454, 0.7002]], "relaxed_in": "r²SCAN", "starting_structure": "a guess, made by putting other elements into another crystal's structure, and relaxing or resizing it with learned potentials"}, "values": {"electron_mass_mₑ": 1.8, "electron_masses_by_direction_mₑ": {"along b": 1.5, "along a": 1.9, "along c": 2.1}, "electron_density_of_states_mass_mₑ": 1.6, "effective_density_of_conduction_states_at_300_K_per_cm3": 4.9e+19, "conduction_bottom_at": "Γ", "distance_to_the_next_conduction_band_eV": 0.13, "hole_mass_mₑ": 3.5, "hole_masses_by_direction_mₑ": {"along b": 1.5, "along c": 5.5, "along a": 42}, "hole_density_of_states_mass_mₑ": 7.5, "effective_density_of_valence_states_at_300_K_per_cm3": 5.2e+20, "valence_top_at": "zone-boundary point k = (0.5, 0, 0.5)", "distance_to_the_next_valence_band_eV": 0.0}, "ground_state": {"method": "r²SCAN", "program": "dft", "energy_above_hull_meV_per_atom": 0, "magnetic_order": "none"}, "notes_on_the_results": {"notes": ["Two bands meet at the valence top, to within 5 meV."]}, "run_times": {"this_property": ["r²SCAN single point with band energies, 5 runs (28 atoms, 36 k-points): from 9 s (bands at 40 k-points) to 82 s (bands at 320 k-points) on 16 vCPUs (Intel Xeon), summing to 2.9 min.", "r²SCAN single point with band energies (28 atoms, 36 k-points, bands at 1 k-point): 15 s on 4 vCPUs (Intel Xeon).", "BoltzTraP2, band interpolation and Boltzmann transport (28 atoms, 10 bands, 430 irreducible k-points): 7 s on 4 vCPUs (AMD EPYC).", "Together these used 48 vCPU-minutes."]}}